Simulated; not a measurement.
{"title": "A surface atom desorbs with its end groups (the surface: bare monoclinic HfO₂(-111); the earlier steps: 4 × HCl on one Hf; what leaves with it: Cl₄; the atom: Hf)", "sort": "a surface atom desorbs with its end groups", "series": [{"series": "A surface atom desorbs with its end groups (the earlier steps: 4 × HCl on one cation; what leaves with it: Cl₄)", "what_changes": "the surface and its site", "here": "bare monoclinic HfO₂(-111); Hf"}, {"series": "A surface atom desorbs with its end groups (the surface: bare monoclinic HfO₂(-111); the earlier steps: 4 × HX on one Hf; what leaves with it: X₄; the atom: Hf)", "what_changes": "the halogen X", "here": "Cl"}], "method": "The structures were to be converged with r²SCAN+rVV10 on a slab, in the DFT code, after any search for them with a learned potential.", "no_result": "The potential found no product of an earlier step that holds together. ", "run_times": ["search for the lowest product with the learned potential PET-MAD and D3(BJ), 4 runs (110 to 114 atoms): 357 to 552 s each on 16 vCPUs (AMD EPYC).", "r²SCAN+rVV10 relaxation, with the learned potential PET-MAD choosing the steps, 7 runs (108 to 112 atoms): 37 to 124 s each on 16 vCPUs (AMD EPYC, Intel Xeon).", "r²SCAN+rVV10 single point, with a search for lower electronic states, 7 runs (108 to 112 atoms): 70 to 154 s each on 16 vCPUs (AMD EPYC).", "r²SCAN+rVV10 relaxation of a molecule in the DFT code, with the learned potential PET-MAD choosing the steps (2 atoms): 11 s on 8 vCPUs (AMD EPYC).", "r²SCAN+rVV10 single point of a molecule in the DFT code, with a search for lower electronic states (2 atoms): 15 s on 8 vCPUs (AMD EPYC)."]}